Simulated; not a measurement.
{"formula": "Bi4SnS7", "space_group": "P2_1/m", "property": "band gap", "method": {"name": "HSE06, without phonons or spin–orbit coupling, but for the values that name the coupling", "program": "dft", "known_error": "In our tests on 56 compounds of Tl, Pb or Bi, HSE06 without spin–orbit coupling missed the measured gap by 0.5 eV on average, and was usually too wide."}, "notes": ["HSE06's band edges were sought on its k-mesh, at points where the ground state's bands lie at or near their edges, and where its own levels pointed to a narrower gap. So a place that symmetry doesn't fix is usually taken from those bands, and is only rough.", "The change that spin–orbit coupling makes to the gap is from HSE06 made self-consistent with it.", "In our tests on 16 gaps under 4 eV, HSE06 with the coupling was 0.2 eV narrower than measured on average, and it can be 1 eV narrower in an ionic crystal.", "Coordinates of k are in the reciprocal axes of the conventional cell.", "The remaining notes are on the crystal's structure and ground state.", "The ground state's two gaps alone don't show whether spin–orbit coupling has inverted the bands."], "structure": {"cell": {"a": 11.091, "b": 4.001, "c": 14.211, "beta": 104.75}, "sites": [["Bi", "2e", 0.0599, 0.25, 0.1145], ["Bi", "2e", 0.3306, 0.25, 0.5128], ["Bi", "2e", 0.3381, 0.25, 0.9486], ["Bi", "2e", 0.921, 0.25, 0.3683], ["Sn", "2e", 0.6111, 0.25, 0.7754], ["S", "2e", 0.0547, 0.25, 0.8218], ["S", "2e", 0.2396, 0.25, 0.2657], ["S", "2e", 0.252, 0.25, 0.6781], ["S", "2e", 0.5255, 0.25, 0.3992], ["S", "2e", 0.5179, 0.25, 0.1122], ["S", "2e", 0.7676, 0.25, 0.9565], ["S", "2e", 0.8853, 0.25, 0.5415]], "relaxed_in": "r²SCAN+rVV10", "starting_structure": "a guess, made by putting other elements into another crystal's structure, and relaxing or resizing it with learned potentials"}, "values": {"band_gap_eV": 1.17, "gap_type": "indirect", "valence_top_at": "Γ", "conduction_bottom_at": "near k = (0.39, 0, −0.23)", "least_direct_gap_eV": 1.35, "least_direct_gap_at": "near k = (0.3, 0, −0.2)", "band_gap_with_spin_orbit_eV": 0.78, "least_direct_gap_with_spin_orbit_eV": 0.96}, "ground_state": {"method": "r²SCAN+rVV10", "program": "dft", "energy_above_hull_meV_per_atom": 26, "band_gap_eV": 0.84, "band_gap_with_spin_orbit_eV": 0.48, "magnetic_order": "none"}, "notes_on_the_results": {"notes": ["At their nearest, the two edges' k-points lie 0.23 Å⁻¹ apart."]}, "run_times": {"this_property": ["HSE06 single point with band energies (24 atoms, 30 k-points, bands at 6 k-points): 34 s on 32 vCPUs (AMD EPYC).", "HSE06 single point with band energies, 2 runs (24 atoms): 27 s (15 k-points, bands at 6 k-points) and 30 s (8 k-points, bands at 5 k-points) on 16 vCPUs (AMD EPYC).", "HSE06+SOC single point with band energies (24 atoms, 15 k-points, bands at 3 k-points): 1.9 min on 32 vCPUs (AMD EPYC).", "Together these used 95 vCPU-minutes."]}}